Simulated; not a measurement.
{"film": "amorphous In–Zn oxide (In:Zn = 2:1)", "defect": "an added N₂ molecule", "series": "N₂ molecules in amorphous In–Zn oxide (In:Zn = 2:1), from site to site", "method": "Plane-wave PAW DFT in our DFT code, at the one k-point (¼, ¼, ¼) and at the film's own fixed lattice. r²SCAN found the structures, with the middle of a smooth cutoff at 330 eV in the searches and then at 540 eV. HSE06, DD-PBE0 and HISS are single points at those structures, at 510 eV. DD-PBE0 has 1/ε∞ = 0.246 of exact exchange, by the film's calculated ε∞, and HISS is a double range-separated hybrid. An even number of electrons was relaxed without spin, and then tested for a lower magnetic state in r²SCAN, but not in the hybrids. \"HSE06, relaxed\" is no single point, but has each structure converged again in HSE06. At each charge DFT relaxed starting structures about the site. Where a first round of those gave a form of the wanted sort, with an even number of electrons, a learned potential proposed more. The lowest form of that sort was taken, which needn't be the lowest in the cell. Where hops were searched, it then settled, step by step, into any lower minimum that it reaches with its charge kept, either over less than 0.2 eV or, if that minimum is no hop away, by a way no higher than its lowest hop. The film wasn't annealed about it. Only whole, neutral N₂ was searched. The first starts lay within about 3.5 Å of the chosen O, and were followed wherever they relaxed to. No dispersion correction was added, which would lower a molecule's energy in the film. Its turning and rattling are treated as harmonic vibrations, which is crude in a wide void. A hop moves the defect by over 1.5 Å, or changes which anions are bonded to each other. It keeps its charge all the way, and in r²SCAN has a barrier back of at least 0.15 eV. Ways on which the charge leaves for a band weren't aimed at, and don't count. A hop may only cross the void that it's in, and leaving that can take several times as much, so the lowest doesn't show how mobile it is. It starts beside its cell's widest void, so the barriers to leaving that are probably higher than those between narrower places. A hop's barrier is r²SCAN's highest saddle over the start, with no zero-point energy or correction for images. Where it has several, those within 0.1 eV of that one were tested too, and some lower ones, as where its prefactor is large. Its rate adds the waiting time over any of them that lengthens the wait by a quarter or more in some method. An untested one may still be the slowest. A rate is along that one way, and counts no time in any minimum but the start. A hop's end may fall further. A single hop may be undone, so these aren't the activation energies of diffusion. Climbing-image nudged elastic bands (NEBs) ran towards the likeliest neighbouring minima. A saddle was sought at each hump, and any that converged was relaxed down both sides, until saddles, or NEBs with no hump, joined the two ends, or a few rounds had run. The lowest hops found are given, with each sort of end in turn. Rates are from harmonic transition-state theory with quantum modes and no thermal expansion, times Skodje and Truhlar's tunnelling factor for a parabolic barrier. A prefactor is one saddle's rate divided by exp(−barrier/kT), so it includes the zero-point energy, which the barrier leaves out. Every method's rate has r²SCAN's prefactor, in which any other mode within 15 cm⁻¹ of zero counts as 15. The modes are the whole cell's, at the lower cutoff. Structures and charges are r²SCAN's. A way that was still unjoined after a few rounds of NEBs was dropped, unless those put it under every joined hop, in which case more were run. In, Ga and Zn count as bonded to O, F or N within 2.65, 2.35 and 2.5 Å, and to Cl within 0.35 more. Two anions are bonded within 2.1 Å, or 2.3 with Cl. A metal's count of O leaves out an added O₂. Its bond to O is broken or made if it passes that length by 0.15 Å on both sides.", "film's_making": "The film is modelled by 8 cubic, periodic and stoichiometric cells of 168 atoms, with no surface and no hydrogen of their own. A learned potential cooled each from a melt, at 30 K/ps from 1,900 to 700 K, at no pressure. Most compositions were cooled more slowly, but those like this one then tend to crystallise. r²SCAN relaxed the cells to zero pressure, though a cube keeps a shear stress of about 1 GPa, and aged them: it put a vacancy (neutral, and +2) or a proton at each O, or a hydride beside each metal atom, relaxed, undid that and relaxed again, and kept any form that was over 0.04 eV lower with no O–O or metal–metal bond. A wider search can still find lower ones. A sputtered or ALD film isn't made so, and its structure may differ.", "known_errors": "At 14 sites of seven such defects in two compositions, r²SCAN's search was repeated with about twice the starts and paths. Two, of F and Cl in an O's place, found lower starts and hadn't ended. Of the others' 14 lowest barriers, eight stayed within 0.05 eV, and six fell, by 3 to 23%, so a lower hop is often missed. Converged again in cells four times as large, in r²SCAN at the lower cutoff, 13 barriers moved by 0.06 eV (root mean square; 4% of their mean), and one of them by about 20%. Another, which moves 26 atoms, didn't converge there. At the same structures, 94 r²SCAN barriers, none of them O₂'s, differed in VASP by 0.05 eV (root mean square; 4% of their mean), and the oxide ion's by 9%. Against the RPA at the same structures, 131 barriers of F, Cl, N₂ and the oxide ion differed by 8% in r²SCAN, 4% in HSE06, 5% in DD-PBE0 and 14% in HISS (root mean squares, over their mean of 1.3 eV). These defects' prefactors weren't tested, and nor was the harmonic approximation.", "lab_check": "We know of no measured barrier or rate that is surely this defect's, so these values are unchecked.", "cell": {"atoms": "In48 Zn24 O96", "side_Å": 13.0, "film's_density_g/cm³": 6.48}, "site": "cell 2, site 106, an O that was chosen beside its cell's widest void", "charges": [{"charge": "0", "start": {"it_is": "an N₂ molecule", "bonds": ["N–N at 1.095 Å"], "its_anions": [{"atom": "N", "its_metals_(and_how_many_O_each_has)": "none", "Bader_charge_e": -0.05}, {"atom": "N", "its_metals_(and_how_many_O_each_has)": "none", "Bader_charge_e": -0.05}]}, "search": "12 relaxations at neighbouring places, 21 NEBs and 9 saddles, some of which may be the same", "hops": [{"hop": "N₂ moves to another place", "its_move_Å": 3.59, "saddles_on_the_way": 4, "film's_change": {"furthest_move": "N by 4.00 Å", "move_over_0.5_Å": "2 N, 4 O, 3 Zn and 1 In", "bonds_broken": "2 In–O and 3 Zn–O", "bonds_made": "1 In–O and 3 Zn–O"}, "saddle": {"its_unstable_mode_moves_most": "N", "bonds": ["N–N at 1.101 Å"], "its_anions": [{"atom": "N", "its_metals_(and_how_many_O_each_has)": "none", "Bader_charge_e": 0.02}, {"atom": "N", "its_metals_(and_how_many_O_each_has)": "Zn at 2.15 Å (4 O)", "Bader_charge_e": -0.15}], "atoms_within_3.5_Å_of_the_moving_N_xyz": "N 0.00 0.00 0.00; N -1.03 -0.37 -0.02; Zn 0.75 0.12 -2.01; O 1.13 -1.81 -1.12; O -1.56 1.84 0.16; O -0.60 -1.99 1.69; Zn 0.25 -0.62 2.76; O 0.26 2.11 -2.13; In 2.87 -1.02 -0.28; In -0.36 -3.14 -0.08; O -1.06 0.91 2.89; O 1.71 0.71 2.62; In -0.13 3.06 1.00; O 2.71 0.47 -1.80", "imaginary_wavenumber_cm⁻¹": 93}, "end": {"it_is": "an N₂ molecule", "bonds": ["N–N at 1.111 Å"], "its_anions": [{"atom": "N", "its_metals_(and_how_many_O_each_has)": "Zn at 2.32 Å (4 O)", "Bader_charge_e": -0.01}, {"atom": "N", "its_metals_(and_how_many_O_each_has)": "none", "Bader_charge_e": -0.18}]}, "end_over_the_start_eV": {"r²SCAN": 1.49, "HSE06": 1.69, "DD-PBE0": 1.69, "HISS": 1.94, "HSE06, relaxed": 1.66}, "barrier_eV": {"r²SCAN": 1.95, "HSE06": 2.08, "DD-PBE0": 2.08, "HISS": 2.27}, "barrier's_range_across_methods": {"eV": 0.33, "percent_of_their_mean": 16}, "zero-point_change_eV": -0.02, "rates": {"100 °C": {"prefactor_THz": 1.3, "log10_of_the_rate_per_second": {"r²SCAN": -14.1, "HSE06": -15.9, "DD-PBE0": -15.9, "HISS": -18.6}, "range_in_decades": 4.4}, "250 °C": {"prefactor_THz": 1.1, "log10_of_the_rate_per_second": {"r²SCAN": -6.7, "HSE06": -7.9, "DD-PBE0": -7.9, "HISS": -9.8}, "range_in_decades": 3.2}, "400 °C": {"prefactor_THz": 1.1, "log10_of_the_rate_per_second": {"r²SCAN": -2.5, "HSE06": -3.5, "DD-PBE0": -3.5, "HISS": -5.0}, "range_in_decades": 2.5}}, "notes": ["At the saddle, relaxing in HSE06 led to another structure, with a move of 0.6 Å, so that has no value."]}], "barriers_of_the_other_hops_that_were_found,_in_r²SCAN_at_the_lower_cutoff_eV": [2.91, 3.52]}], "note_on_the_runs": "A run of rough relaxations has up to four, with the time of all and the steps of the longest.", "run_times": ["rough r²SCAN relaxations of a search, in our DFT code, 3 runs (170 atoms): 610 to 1,448 s each on 4 vCPUs (AMD EPYC, Intel Xeon).", "rough r²SCAN bands, with their saddles and descents, in our DFT code, 21 runs (170 atoms): 267 to 8,648 s each on 4 vCPUs (AMD EPYC, Intel Xeon).", "r²SCAN saddle search and single point, in our DFT code (170 atoms): 1,048 s on 8 vCPUs (Intel Xeon).", "single points in HSE06, DD-PBE0, HISS, with the search for lower states, in our DFT code, 2 runs (170 atoms): 45 to 49 s each on one H100.", "HSE06 saddle search and single point, in our DFT code (170 atoms): 60 s on one H100.", "r²SCAN relaxation and single point, in our DFT code (170 atoms): 260 s on 8 vCPUs (Intel Xeon).", "HSE06 relaxation and single point, in our DFT code (170 atoms): 29 s on one H100.", "the whole cell's rough r²SCAN force constants, by finite differences, in our DFT code, 2 runs (170 atoms): 255 s each on one H100."]}